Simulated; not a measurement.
{"material": "Pnma Sn₂S₃(001) on R-3m Ca₂PI(0001)", "family": "junctions of semiconductors and insulators", "design": {"substrate": "Ca2PI", "film": "Sn2S3", "fit": 1}, "method": "One abrupt interface between two stoichiometric slabs in vacuum, at 0 K, with the film strained to the substrate. Indices are on the axes of each space group's standard setting. Each crystal was relaxed beforehand in r²SCAN+rVV10 in VASP. The learned potential PET-MAD ranked its faces and endings, and with D3 chose the arrangement, and but for magnetic metals and some other magnets set the film's thinning and inner displacements and each slab's far face, which DFT holds as they are. r²SCAN+rVV10 in our DFT code (PAW, 480 eV, dipole correction) relaxed up to 6 Å on each side of the interface, and the same atoms of each slab alone, for up to three pairs of endings. The values are those of the pair with the highest work of separation less the cost of its two cuts, which is the potential's less what the bare slabs gain in DFT. Band edges are those of the unstrained bulk crystals in HSE06, plus any spin–orbit shift from r²SCAN in VASP, lined up by the atoms' potentials in each slab's middle, and followed to the interface along any field there.", "check_against_measurements": {"summary": "The valence offsets were compared with published measurements on 103 pairs, whatever face was measured, and the conduction offsets on 40, many of them derived from measured gaps. They were 0.91 and 0.93 eV off (root mean square). Half of the valence offsets were within 0.38 eV, but 19 missed by over 1 eV, and the worst by 3.9 eV. Sorted afterwards, those with a face that is said to be made neutral by a partly filled plane, or with a warning of a field, did no better than predicting no change, and those with a gap of over 6 eV were about 1.2 eV off. The work and the dipole are unchecked. About a fifth of the library was added after this comparison: most of its magnets, ordered alloys and semimetals, every crystal of over 24 atoms, and those with Pr, Nd or a noble gas.", "properties": {"valence offset": {"bar": "missed, with a mean error in a change of 0.92 eV, against a bar of 0.35 and 1.76 for predicting no change", "least_change_taken_as_resolved": "0.95 eV"}, "conduction offset": {"bar": "missed, with a mean error in a change of 0.70 eV, against a bar of 0.35 and 1.42 for predicting no change", "least_change_taken_as_resolved": "0.95 eV"}}}, "known_limit": "Our DFT code often warns that a k-mesh, which is shifted off Γ, lacks the crystal's symmetry. For 107 bulk crystals with that warning, the HSE06 gaps were within 0.1 eV of VASP's. Its effect on the slabs is untested.", "warnings": ["Nothing tests how far the two crystals would react in time, or whether this interface could be grown. Other faces, endings or oxygen contents can give very different values."], "caution": "Some of these results are doubtful; see the notes after them.", "substrate": {"formula": "Ca2PI", "space_group": "R-3m", "lattice_lengths_A": [4.289, 4.289, 22.14], "face": "(0001)", "cells_in_the_ending": 2, "outer_planes_before_relaxing": "I, Ca₂ at 2.3 Å", "on_the_relaxed_bare_face": "each element's outermost atom lies at a depth of 0.0 Å for I, 2.1 Å for Ca and 3.4 Å for P", "hse06_gap_eV": 2.32, "r2scan_rvv10_gap_without_spin_orbit_coupling_eV": 1.91, "spin_orbit_coupling_included": true, "bare_ionisation_energy_eV": 5.37, "bare_electron_affinity_eV": 3.05}, "film": {"formula": "Sn2S3", "space_group": "Pnma", "lattice_lengths_A": [8.954, 3.755, 14.103], "face": "(001)", "cells_in_the_ending": 1, "outer_planes_before_relaxing": "S, Sn at 0.6 Å, S at 1.5 Å, Sn at 2.3 Å", "on_the_relaxed_bare_face": "each element's outermost atom lies at a depth of 0.0 Å for S and 0.7 Å for Sn", "note": "The lattice lengths are the unstrained crystal's, and the bare levels the strained film's.", "hse06_gap_eV": 1.22, "r2scan_rvv10_gap_without_spin_orbit_coupling_eV": 0.81, "spin_orbit_coupling_included": true, "bare_ionisation_energy_eV": 5.57, "bare_electron_affinity_eV": 4.34}, "fit": "2 cells of Sn₂S₃(001) on 4 of Ca₂PI(0001), with [010] along [1-100], in 63.7 Å² and 128 atoms; the film is strained by −1.1% and −4.2% in the plane and +3.0% along its normal", "values": {"valence_offset_eV": 0.13, "conduction_offset_eV": -0.98, "work_of_separation_J_per_m2": 0.15, "shortest_distance_across_A": 3.41, "interface_dipole_eV": 0.32, "alignment": "between types I and II, as the two valence edges are nearly level"}, "standard_errors": {}, "definitions": {"valence_offset_eV": "The film's valence edge less the substrate's.", "conduction_offset_eV": "The film's conduction edge less the substrate's.", "work_of_separation_J_per_m2": "The energy to part the interface into two relaxed slabs, with the film still strained.", "shortest_distance_across_A": "The shortest distance between an atom of the substrate and one of the film.", "interface_dipole_eV": "How far joining raises the film's levels against the substrate's, from where a common vacuum level puts them."}, "search": ["the learned potential PET-MAD, with D3's dispersion, relaxed 32 placings, and has a work of separation of 0.16 J/m² for this one", "Ca₂PI(0001) is made neutral by a partly filled outer plane, and ends, before relaxing and in 2 cells of its face, in I, Ca₂ at 2.3 Å", "Sn₂S₃ ends, before relaxing and in one cell of its face, in S, Sn at 0.6 Å, S at 1.5 Å, Sn at 2.3 Å"], "other_endings": [], "bonding": "shortest distance across 3.41 Å (Sn–I, the film's atom first); contacts within 1.17 times their covalent radii and 0.7 Å of both atoms' shortest: none", "structure": {"cell_A": [[-6.434, -3.714, 0.0], [4.289, -7.429, 0.0], [0.0, 0.0, 67.2]], "symbols": "I Ca Ca P P Ca Ca I I Ca Ca P P Ca Ca I I Ca Ca P P Ca Ca I I Ca Ca P P Ca Ca I I Ca Ca P P Ca Ca I I Ca Ca P P Ca Ca I S Sn S Sn S S Sn S Sn S S Sn S Sn S S Sn S Sn S S Sn S Sn S S Sn S Sn S S Sn S Sn S S Sn S Sn S S Sn S Sn S S Sn S Sn S S Sn S Sn S S Sn S Sn S S Sn S Sn S S Sn S Sn S S Sn S Sn S S Sn S Sn S", "substrate_atoms": 48, "positions_from_the_learned_potential_A": [[-0.13, -2.55, 7.45], [-2.04, -3.66, 9.67], [2.01, -3.8, 9.5], [-0.01, -4.96, 11.12], [-4.29, -4.95, 10.88], [-2.2, -6.23, 12.36], [0.05, -2.45, 12.44], [2.14, -3.71, 14.67], [-2.14, -3.71, 14.67], [0.0, -4.95, 16.95], [-4.29, -4.95, 16.95], [-0.0, -2.48, 18.36], [-2.14, -6.19, 18.36], [-2.14, -3.71, 19.77], [2.14, -3.71, 19.77], [-4.29, -4.95, 22.05], [-0.0, -4.95, 22.05], [-0.04, -2.5, 24.3], [-2.08, -6.16, 24.37], [-4.27, -7.42, 25.6], [-2.15, -3.71, 25.84], [-2.0, -1.19, 27.28], [-4.39, -5.02, 27.08], [0.17, -2.46, 29.26], [2.02, -6.26, 7.45], [0.1, -7.37, 9.67], [-0.14, -0.08, 9.5], [-2.15, -1.25, 11.12], [-2.14, -8.67, 10.88], [-4.34, -2.51, 12.36], [2.19, -6.17, 12.44], [4.29, -7.43, 14.67], [-0.0, -7.43, 14.67], [2.14, -8.67, 16.95], [-2.14, -8.67, 16.95], [2.14, -6.19, 18.36], [-0.0, -9.91, 18.36], [-0.0, -7.43, 19.77], [4.29, -7.43, 19.77], [-2.14, -8.67, 22.05], [2.14, -8.67, 22.05], [2.11, -6.23, 24.3], [-4.24, -2.45, 24.38], [-6.43, -3.72, 25.64], [0.01, -7.43, 25.84], [0.12, -4.86, 27.2], [-2.23, -8.72, 27.05], [2.25, -6.07, 29.19], [-3.42, -6.98, 59.75], [-2.66, -4.58, 59.02], [-0.4, -8.5, 58.21], [-2.83, -8.01, 57.53], [-4.98, -4.29, 56.61], [-2.01, -5.71, 56.73], [0.13, -9.41, 55.86], [-2.3, -8.92, 55.15], [-4.34, -5.4, 54.23], [-3.6, -2.95, 53.6], [-1.46, -6.67, 52.46], [-2.2, -9.11, 51.82], [-4.42, -5.25, 50.92], [-2.0, -5.73, 50.18], [0.12, -9.4, 49.39], [-2.83, -8.0, 49.39], [-5.0, -4.25, 48.6], [-2.58, -4.73, 47.86], [-0.52, -8.3, 46.97], [-5.55, -3.31, 46.32], [-3.4, -7.02, 45.2], [-2.66, -4.58, 44.56], [-0.43, -8.45, 43.66], [-2.86, -7.97, 42.92], [-4.97, -4.29, 42.12], [-2.02, -5.69, 42.13], [0.14, -9.44, 41.34], [-2.28, -8.96, 40.6], [-4.34, -5.4, 39.7], [-3.6, -2.95, 39.07], [-1.46, -6.67, 37.93], [-2.2, -9.11, 37.29], [-4.45, -5.21, 36.36], [-2.03, -5.69, 35.67], [0.12, -9.42, 34.81], [-2.85, -8.0, 34.92], [-4.99, -4.29, 33.97], [-2.55, -4.78, 33.29], [-0.56, -8.24, 32.56], [-1.32, -10.63, 31.77], [-0.21, -5.12, 59.75], [0.55, -2.72, 59.02], [2.82, -6.65, 58.21], [0.39, -6.15, 57.53], [-1.76, -2.43, 56.61], [1.2, -3.85, 56.73], [3.34, -7.56, 55.86], [0.92, -7.07, 55.15], [-1.12, -3.54, 54.23], [-0.38, -1.09, 53.6], [1.76, -4.81, 52.46], [1.01, -7.25, 51.82], [-1.2, -3.39, 50.92], [1.22, -3.88, 50.18], [3.34, -7.55, 49.39], [0.39, -6.15, 49.39], [-1.78, -2.39, 48.6], [0.64, -2.87, 47.86], [2.7, -6.44, 46.97], [-2.33, -1.45, 46.32], [-0.18, -5.16, 45.2], [0.56, -2.72, 44.56], [2.78, -6.6, 43.66], [0.36, -6.11, 42.92], [-1.76, -2.43, 42.12], [1.19, -3.84, 42.13], [3.36, -7.59, 41.34], [0.94, -7.1, 40.6], [-1.12, -3.54, 39.7], [-0.38, -1.09, 39.07], [1.76, -4.81, 37.93], [1.01, -7.25, 37.29], [-1.24, -3.35, 36.37], [1.19, -3.83, 35.67], [3.36, -7.59, 34.84], [0.37, -6.14, 34.91], [-1.77, -2.43, 33.99], [0.66, -2.92, 33.29], [2.66, -6.38, 32.6], [1.89, -8.77, 31.81]], "relaxed_positions_A": [[-0.13, -2.55, 7.45], [-2.04, -3.66, 9.67], [2.01, -3.8, 9.5], [-0.01, -4.96, 11.12], [-4.29, -4.95, 10.88], [-2.2, -6.23, 12.36], [0.05, -2.45, 12.44], [2.14, -3.71, 14.67], [-2.14, -3.71, 14.67], [0.0, -4.95, 16.95], [-4.29, -4.95, 16.95], [0.0, -2.48, 18.36], [-2.14, -6.19, 18.36], [-2.14, -3.71, 19.77], [2.14, -3.71, 19.77], [-4.29, -4.95, 22.05], [0.0, -4.95, 22.05], [-0.03, -2.49, 24.28], [-2.09, -6.17, 24.35], [-4.27, -7.42, 25.6], [-2.15, -3.72, 25.82], [-2.0, -1.2, 27.22], [-4.38, -5.01, 27.05], [0.17, -2.45, 29.25], [2.02, -6.26, 7.45], [0.1, -7.37, 9.67], [-0.14, -0.08, 9.5], [-2.15, -1.25, 11.12], [-2.14, -8.67, 10.88], [-4.34, -2.51, 12.36], [2.19, -6.17, 12.44], [4.29, -7.43, 14.67], [0.0, -7.43, 14.67], [2.14, -8.67, 16.95], [-2.14, -8.67, 16.95], [2.14, -6.19, 18.36], [0.0, -9.91, 18.36], [0.0, -7.43, 19.77], [4.29, -7.43, 19.77], [-2.14, -8.67, 22.05], [2.14, -8.67, 22.05], [2.11, -6.22, 24.29], [-4.24, -2.45, 24.36], [-6.42, -3.71, 25.62], [0.01, -7.43, 25.84], [0.11, -4.86, 27.18], [-2.22, -8.71, 27.02], [2.26, -6.08, 29.2], [-3.44, -6.97, 59.78], [-2.68, -4.57, 59.05], [-0.42, -8.49, 58.24], [-2.84, -8.0, 57.56], [-4.99, -4.28, 56.64], [-2.03, -5.7, 56.76], [0.11, -9.41, 55.89], [-2.32, -8.91, 55.18], [-4.36, -5.39, 54.26], [-3.61, -2.94, 53.63], [-1.47, -6.66, 52.49], [-2.22, -9.1, 51.85], [-4.44, -5.24, 50.95], [-2.02, -5.72, 50.21], [0.11, -9.39, 49.42], [-2.84, -8.0, 49.42], [-5.01, -4.24, 48.63], [-2.59, -4.72, 47.89], [-0.53, -8.29, 47.0], [-5.56, -3.3, 46.35], [-3.42, -7.01, 45.23], [-2.67, -4.57, 44.59], [-0.45, -8.45, 43.69], [-2.87, -7.96, 42.95], [-4.99, -4.28, 42.15], [-2.04, -5.68, 42.16], [0.13, -9.44, 41.37], [-2.29, -8.95, 40.63], [-4.36, -5.39, 39.73], [-3.61, -2.94, 39.1], [-1.47, -6.66, 37.96], [-2.22, -9.1, 37.32], [-4.45, -5.2, 36.39], [-2.03, -5.7, 35.69], [0.11, -9.41, 34.84], [-2.85, -8.0, 34.93], [-5.0, -4.28, 34.0], [-2.57, -4.77, 33.33], [-0.56, -8.26, 32.57], [-1.32, -10.64, 31.8], [-0.22, -5.11, 59.78], [0.54, -2.72, 59.05], [2.8, -6.64, 58.24], [0.37, -6.15, 57.56], [-1.78, -2.42, 56.64], [1.19, -3.84, 56.76], [3.33, -7.55, 55.89], [0.9, -7.06, 55.18], [-1.14, -3.53, 54.26], [-0.4, -1.09, 53.63], [1.74, -4.8, 52.49], [1.0, -7.24, 51.85], [-1.22, -3.38, 50.95], [1.2, -3.87, 50.21], [3.32, -7.54, 49.42], [0.37, -6.14, 49.42], [-1.8, -2.38, 48.63], [0.63, -2.87, 47.89], [2.68, -6.43, 47.0], [-2.35, -1.44, 46.35], [-0.2, -5.16, 45.23], [0.54, -2.72, 44.59], [2.77, -6.59, 43.69], [0.35, -6.1, 42.95], [-1.77, -2.42, 42.15], [1.18, -3.83, 42.16], [3.35, -7.58, 41.37], [0.92, -7.09, 40.63], [-1.14, -3.53, 39.73], [-0.4, -1.09, 39.1], [1.74, -4.8, 37.96], [1.0, -7.24, 37.32], [-1.25, -3.35, 36.39], [1.18, -3.84, 35.69], [3.35, -7.58, 34.86], [0.37, -6.14, 34.93], [-1.78, -2.42, 34.01], [0.65, -2.92, 33.33], [2.65, -6.38, 32.57], [1.88, -8.78, 31.82]], "largest_force_eV_per_A": 0.041}, "notes_on_the_results": {"warnings": ["Ca₂PI's bare levels, and so the dipole, are those of its partly filled plane, and may be far from a real surface's. So may the line-up, where the crystals hardly bond."]}, "run_times": ["structure search with the learned potential PET-MAD and D3 (128 atoms): 273 s on 16 vCPUs (AMD EPYC).", "r²SCAN+rVV10 potentials and edges of a bulk crystal in our DFT code, 2 runs (4 to 20 atoms): 6 to 20 s each on 16 vCPUs (AMD EPYC).", "HSE06 band edges of a bulk crystal in our DFT code (4 atoms): 7 s on 16 vCPUs (AMD EPYC).", "HSE06 band edges of a bulk crystal in our DFT code (20 atoms): 7 s on 60 vCPUs (AMD EPYC).", "r²SCAN+rVV10 relaxation of a slab in our DFT code, 3 runs (48 to 128 atoms): 44 to 260 s each on 16 vCPUs (AMD EPYC, Intel Xeon).", "r²SCAN+rVV10 single point of a slab in our DFT code, 3 runs (48 to 128 atoms): 33 to 400 s each on 16 vCPUs (AMD EPYC, Intel Xeon)."]}